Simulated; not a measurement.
{"series": "The size of Lu on a site of Hf in crystals with a gap, at the charge -1", "what_changes": "the host", "about": "These values are gathered from the members' own records, and the series may have further members that aren't given here. A pair of members is compared in the methods that have both. The methods disagree on it if two put it in opposite orders, each by more than any stated margin, and it's otherwise too close to tell if one is within that margin. Signs are counted likewise. A percentage is null where the mean size is within the margin. Agreement between methods doesn't show that they're right.", "quantities": [{"quantity": "the relaxation volume with the Fermi level tied to the valence band's edge, in Å³", "methods_and_checks": ["Plane-wave PAW DFT, from supercells' stresses, with each method on its own lattice. Against measurements, and as a share of their mean size, HSE06 missed the volumes of 12 dopants in Si, Ge, GaAs and diamond by 20% on average, the pressure shifts of 16 levels in Si, Ge, GaAs and InP by 19%, and the traceless dipoles of 6 defects in Si and diamond by 26%, with every clear sign right. Most of those levels' shifts are largely the band's own. No other host was checked, and so no oxide or nitride."], "members": [{"member": "monoclinic HfO2", "HSE06": 5.3, "DD-r²SCAN": 6.0, "r²SCAN": 5.6}, {"member": "polar orthorhombic HfO2", "HSE06": 5.4, "DD-r²SCAN": 5.4, "r²SCAN": 5.2}], "agreement": {"margin": 0.7, "all methods": {"on_each_member's_sign": {"agree": 2, "disagree": 0}, "on_each_pair's_order": {"agree": 0, "disagree": 0, "too_close_to_tell": 1}}, "DD-r²SCAN against HSE06": {"on_each_member's_sign": {"agree": 2, "disagree": 0}, "on_each_pair's_order": {"agree": 0, "disagree": 0, "too_close_to_tell": 1}, "mean_difference": 0.35, "mean_absolute_difference_as_percent_of_the_mean_size": 6.5, "mean_absolute_difference_in_changes_between_members_as_percent_of_their_mean_size": null}, "r²SCAN against HSE06": {"on_each_member's_sign": {"agree": 2, "disagree": 0}, "on_each_pair's_order": {"agree": 0, "disagree": 0, "too_close_to_tell": 1}, "mean_difference": 0.05, "mean_absolute_difference_as_percent_of_the_mean_size": 4.7, "mean_absolute_difference_in_changes_between_members_as_percent_of_their_mean_size": null}}}]}